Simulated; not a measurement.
{"material": "Fm-3m NiSi₂(110) on Ibam SiS₂(010)", "family": "metals on semiconductors and insulators", "design": {"substrate": "SiS2", "film": "NiSi2", "fit": 1}, "method": "One abrupt interface between two stoichiometric slabs in vacuum, at 0 K, with the film strained to the substrate. Indices are on the axes of each space group's standard setting. Each crystal was relaxed beforehand in r²SCAN+rVV10 in VASP. The learned potential PET-MAD ranked its faces and endings, and with D3 chose the arrangement, and but for magnetic metals and some other magnets set the film's thinning and inner displacements and each slab's far face, which DFT holds as they are. r²SCAN+rVV10 in our DFT code (PAW, 480 eV, dipole correction) relaxed up to 6 Å on each side of the interface, and the same atoms of each slab alone, for up to three pairs of endings. The values are those of the pair with the highest work of separation less the cost of its two cuts, which is the potential's less what the bare slabs gain in DFT. Band edges are those of the unstrained bulk crystals in HSE06, plus any spin–orbit shift from r²SCAN in VASP, lined up by the atoms' potentials in each slab's middle, and followed to the interface along any field there.", "check_against_measurements": {"summary": "The barriers were compared with published measurements on 249 pairs, whatever face was measured and with a pair's two barriers related by its measured gap, and were 0.45 eV off for electrons and 0.53 for holes (root mean square), with the largest misses on wide gaps. Their differences between two substrates under one metal beat predicting none, though for electrons only narrowly without the gaps of over 5 eV, but those between two metals on one substrate didn't: they were 0.44 eV off against 0.38, though 70% of those measured at 0.2 eV or more had the right sign. The works were compared with those of 62 pairs, mostly from liquid drops on ceramics or glass and then raised by 28% (the median by which the solid metals' calculated surface energies exceed their liquids' measured surface tensions), and were 0.76 J/m² too high on average, most of all on nitrides, SiC and diamond, and their differences were worse than predicting none (1.04 against 0.54 J/m²). The dipole is unchecked. Where two metals' barriers were calculated to differ by 0.65 eV or more, the measured difference was typically a third of that, so a ranking of metals is the calculation's, and may not hold in real contacts. The 25 electron barriers that were calculated at 0.6 eV or less, with 1.5 eV or more for holes, were 0.5 eV too low on average. About a fifth of the library was added after this comparison: most of its magnets, ordered alloys and semimetals, every crystal of over 24 atoms, and those with Pr, Nd or a noble gas. Eleven electron barriers with those metals, seven of them Cr's, were then 0.77 eV off, or 0.43 without Cr on BN, which was 2.2 eV too low. Three more were stopped unfinished.", "properties": {"electron barrier": {"bar": "missed, with an error in a change of substrate of 0.63 eV, against a bar of 0.40 and 1.31 for predicting no change", "least_change_taken_as_resolved": "0.65 eV"}, "hole barrier": {"bar": "missed, with an error in a change of substrate of 0.80 eV, against a bar of 0.40 and 1.71 for predicting no change", "least_change_taken_as_resolved": "0.8 eV"}}, "failed": {"a barrier's change between two metals on one substrate": "an error of 0.44 eV, against a bar of 0.40 and 0.38 for predicting no change", "work of separation": "an error in a change of 1.04 J/m², against a bar of 0.45 and 0.54 for predicting no change"}}, "known_limit": "Against measurements of liquid metals on crystals with a gap, this method's works of separation did worse than predicting no change. They are those of ideal, clean faces, and can be many times the measured ones, above all on diamond, SiC and nitrides. Our DFT code often warns that a k-mesh, which is shifted off Γ, lacks the crystal's symmetry. For 107 bulk crystals with that warning, the HSE06 gaps were within 0.1 eV of VASP's. Its effect on the slabs is untested.", "warnings": ["Nothing tests how far the two crystals would react in time, or whether this interface could be grown. Other faces, endings or oxygen contents can give very different values."], "substrate": {"formula": "SiS2", "space_group": "Ibam", "lattice_lengths_A": [5.58, 9.494, 5.525], "face": "(010)", "cells_in_the_ending": 1, "outer_planes_before_relaxing": "S₂, Si₂ at 1.1 Å, S₂ at 2.3 Å", "on_the_relaxed_bare_face": "each element's outermost atom lies at a depth of 0.0 Å for S and 1.2 Å for Si", "hse06_gap_eV": 3.88, "r2scan_rvv10_gap_without_spin_orbit_coupling_eV": 3.13, "spin_orbit_coupling_included": false, "bare_ionisation_energy_eV": 6.88, "bare_electron_affinity_eV": 3.01}, "film": {"formula": "NiSi2", "space_group": "Fm-3m", "lattice_lengths_A": [5.375, 5.375, 5.375], "face": "(110)", "cells_in_the_ending": 1, "outer_planes_before_relaxing": "NiSi₂, NiSi₂ at 1.9 Å", "on_the_relaxed_bare_face": "each element's outermost atom lies at a depth of 0.0 Å for Si and 0.1 Å for Ni", "note": "The lattice lengths are the unstrained crystal's, and the bare levels the strained film's.", "bare_work_function_eV": 4.7}, "fit": "3 cells of NiSi₂(110) on 2 of SiS₂(010), with [001] along [001], in 61.6 Å² and 111 atoms; the film is strained by +2.8% and −2.1% in the plane and −0.2% along its normal", "values": {"electron_barrier_eV": 1.39, "hole_barrier_eV": 2.49, "work_of_separation_J_per_m2": 0.25, "shortest_distance_across_A": 2.95, "interface_dipole_eV": 0.31}, "standard_errors": {}, "definitions": {"electron_barrier_eV": "The substrate's conduction edge less the Fermi level.", "hole_barrier_eV": "The Fermi level less the substrate's valence edge.", "work_of_separation_J_per_m2": "The energy to part the interface into two relaxed slabs, with the film still strained.", "shortest_distance_across_A": "The shortest distance between an atom of the substrate and one of the film.", "interface_dipole_eV": "How far joining raises the film's levels against the substrate's, from where a common vacuum level puts them."}, "search": ["the learned potential PET-MAD, with D3's dispersion, relaxed 32 placings, and has a work of separation of 0.24 J/m² for this one", "SiS₂ ends, before relaxing and in one cell of its face, in S₂, Si₂ at 1.1 Å, S₂ at 2.3 Å", "NiSi₂ ends, before relaxing and in one cell of its face, in NiSi₂, NiSi₂ at 1.9 Å"], "other_endings": [], "bonding": "shortest distance across 2.95 Å (Ni–S, the film's atom first); contacts within 1.17 times their covalent radii and 0.7 Å of both atoms' shortest: none", "structure": {"cell_A": [[5.525, 0.0, 0.0], [0.0, 11.159, 0.0], [0.0, 0.0, 44.8]], "symbols": "S S Si Si S S S S Si Si S S S S Si Si S S S S Si Si S S S S Si Si S S S S Si Si S S S S Si Si S S S S Si Si S S Ni Si Si Ni Si Si Ni Si Si Ni Si Si Ni Si Si Ni Si Si Ni Si Si Ni Si Si Ni Si Si Ni Si Si Ni Si Si Ni Si Si Ni Si Si Ni Si Si Ni Si Si Ni Si Si Ni Si Si Ni Si Si Ni Si Si Ni Si Si Ni Si Si", "substrate_atoms": 48, "positions_from_the_learned_potential_A": [[5.52, 3.94, 6.76], [2.76, 1.65, 6.76], [4.14, 2.79, 7.91], [1.38, 2.79, 7.91], [5.52, 1.63, 9.05], [2.76, 3.95, 9.05], [2.76, 1.17, 11.62], [0.0, 4.41, 11.62], [1.38, 5.58, 12.75], [4.14, 5.58, 12.75], [2.76, 4.41, 13.88], [0.0, 1.17, 13.88], [0.0, 3.96, 16.37], [2.76, 1.62, 16.37], [4.14, 2.79, 17.5], [1.38, 2.79, 17.5], [0.0, 1.62, 18.63], [2.76, 3.96, 18.63], [2.76, 1.26, 21.28], [0.02, 4.33, 21.4], [1.38, 11.11, 22.25], [4.14, 11.11, 22.25], [2.78, 4.74, 23.67], [5.52, 0.95, 23.53], [5.52, 9.52, 6.76], [2.76, 7.23, 6.76], [4.14, 8.37, 7.91], [1.38, 8.37, 7.91], [5.52, 7.21, 9.05], [2.76, 9.53, 9.05], [2.76, 6.75, 11.62], [0.0, 9.99, 11.62], [1.38, 11.16, 12.75], [4.14, 11.16, 12.75], [2.76, 9.99, 13.88], [0.0, 6.75, 13.88], [0.0, 9.54, 16.37], [2.76, 7.2, 16.37], [4.14, 8.37, 17.5], [1.38, 8.37, 17.5], [0.0, 7.2, 18.63], [2.76, 9.54, 18.63], [2.78, 6.64, 21.02], [0.0, 10.09, 20.99], [1.39, 5.68, 22.32], [4.17, 5.68, 22.32], [2.76, 9.81, 23.23], [0.02, 7.01, 23.26], [2.76, 4.9, 37.93], [4.25, 6.76, 38.04], [1.26, 6.76, 38.04], [5.52, 6.75, 36.0], [1.38, 4.89, 36.15], [4.13, 4.89, 36.15], [2.76, 4.89, 34.21], [4.14, 6.75, 34.21], [1.38, 6.75, 34.21], [5.52, 6.75, 32.34], [1.39, 4.89, 32.34], [4.13, 4.89, 32.34], [2.76, 4.89, 30.44], [4.14, 6.75, 30.46], [1.38, 6.75, 30.46], [5.52, 6.74, 28.67], [1.41, 4.89, 28.48], [4.11, 4.89, 28.48], [2.76, 4.9, 26.64], [4.26, 6.78, 26.64], [1.25, 6.78, 26.64], [2.76, 8.62, 37.93], [4.25, 10.48, 38.04], [1.26, 10.48, 38.04], [5.52, 10.47, 36.0], [1.38, 8.61, 36.15], [4.13, 8.61, 36.15], [2.76, 8.61, 34.21], [4.14, 10.47, 34.21], [1.38, 10.47, 34.21], [5.52, 10.47, 32.34], [1.39, 8.61, 32.34], [4.13, 8.61, 32.34], [2.76, 8.61, 30.46], [4.13, 10.47, 30.47], [1.39, 10.47, 30.47], [5.52, 10.47, 28.68], [1.39, 8.61, 28.53], [4.13, 8.61, 28.53], [2.76, 8.61, 26.74], [4.25, 10.47, 26.64], [1.26, 10.47, 26.64], [2.76, 1.18, 37.93], [4.25, 3.04, 38.04], [1.26, 3.04, 38.04], [5.52, 3.03, 36.0], [1.38, 1.17, 36.15], [4.13, 1.17, 36.15], [2.76, 1.17, 34.21], [4.14, 3.03, 34.21], [1.38, 3.03, 34.21], [5.52, 3.03, 32.34], [1.39, 1.17, 32.34], [4.13, 1.17, 32.34], [2.76, 1.17, 30.46], [4.14, 3.03, 30.46], [1.38, 3.03, 30.46], [5.52, 3.05, 28.66], [1.38, 1.17, 28.53], [4.13, 1.17, 28.53], [2.76, 1.17, 26.75], [4.26, 3.01, 26.63], [1.26, 3.01, 26.63]], "relaxed_positions_A": [[5.52, 3.94, 6.76], [2.76, 1.65, 6.76], [4.14, 2.79, 7.91], [1.38, 2.79, 7.91], [5.52, 1.63, 9.05], [2.76, 3.95, 9.05], [2.76, 1.17, 11.62], [0.0, 4.41, 11.62], [1.38, 5.58, 12.75], [4.14, 5.58, 12.75], [2.76, 4.41, 13.88], [0.0, 1.17, 13.88], [0.0, 3.96, 16.37], [2.76, 1.62, 16.37], [4.14, 2.79, 17.5], [1.38, 2.79, 17.5], [0.0, 1.62, 18.63], [2.76, 3.96, 18.63], [2.76, 1.24, 21.23], [0.01, 4.33, 21.42], [1.38, 11.11, 22.23], [4.15, 11.11, 22.23], [2.78, 4.73, 23.68], [5.52, 0.99, 23.47], [5.52, 9.52, 6.76], [2.76, 7.23, 6.76], [4.14, 8.37, 7.91], [1.38, 8.37, 7.91], [5.52, 7.21, 9.05], [2.76, 9.53, 9.05], [2.76, 6.75, 11.62], [0.0, 9.99, 11.62], [1.38, 11.16, 12.75], [4.14, 11.16, 12.75], [2.76, 9.99, 13.88], [0.0, 6.75, 13.88], [0.0, 9.54, 16.37], [2.76, 7.2, 16.37], [4.14, 8.37, 17.5], [1.38, 8.37, 17.5], [0.0, 7.2, 18.63], [2.76, 9.54, 18.63], [2.78, 6.63, 21.04], [-0.0, 10.06, 20.99], [1.39, 5.67, 22.34], [4.16, 5.67, 22.34], [2.76, 9.83, 23.23], [0.01, 7.02, 23.25], [2.76, 4.9, 37.94], [4.25, 6.76, 38.05], [1.26, 6.76, 38.05], [5.52, 6.76, 36.01], [1.38, 4.9, 36.16], [4.13, 4.9, 36.16], [2.76, 4.89, 34.23], [4.14, 6.75, 34.22], [1.38, 6.75, 34.22], [5.52, 6.75, 32.35], [1.39, 4.89, 32.35], [4.12, 4.89, 32.35], [2.76, 4.89, 30.43], [4.15, 6.75, 30.47], [1.37, 6.75, 30.47], [5.52, 6.75, 28.67], [1.41, 4.89, 28.47], [4.11, 4.89, 28.47], [2.76, 4.9, 26.63], [4.27, 6.78, 26.64], [1.25, 6.78, 26.64], [2.76, 8.62, 37.94], [4.25, 10.48, 38.05], [1.26, 10.48, 38.05], [5.52, 10.48, 36.01], [1.38, 8.62, 36.16], [4.13, 8.62, 36.16], [2.76, 8.61, 34.23], [4.14, 10.47, 34.22], [1.38, 10.47, 34.22], [5.52, 10.47, 32.35], [1.39, 8.61, 32.35], [4.12, 8.61, 32.35], [2.76, 8.61, 30.46], [4.14, 10.47, 30.48], [1.38, 10.47, 30.48], [5.52, 10.47, 28.68], [1.39, 8.61, 28.53], [4.13, 8.61, 28.53], [2.76, 8.61, 26.73], [4.26, 10.47, 26.65], [1.26, 10.47, 26.65], [2.76, 1.18, 37.94], [4.25, 3.04, 38.05], [1.26, 3.04, 38.05], [5.52, 3.04, 36.01], [1.38, 1.18, 36.16], [4.13, 1.18, 36.16], [2.76, 1.17, 34.23], [4.14, 3.04, 34.22], [1.38, 3.04, 34.22], [5.52, 3.03, 32.35], [1.39, 1.17, 32.35], [4.12, 1.17, 32.35], [2.76, 1.18, 30.45], [4.15, 3.04, 30.47], [1.37, 3.04, 30.47], [5.52, 3.04, 28.65], [1.39, 1.17, 28.52], [4.13, 1.17, 28.52], [2.76, 1.17, 26.73], [4.26, 3.01, 26.62], [1.26, 3.01, 26.62]], "largest_force_eV_per_A": 0.033}, "run_times": ["structure search with the learned potential PET-MAD and D3 (111 atoms): 223 s on 16 vCPUs (AMD EPYC).", "r²SCAN+rVV10 potentials and edges of a bulk crystal in our DFT code (6 atoms): 4 s on 16 vCPUs (AMD EPYC).", "HSE06 band edges of a bulk crystal in our DFT code (6 atoms): 7 s on 16 vCPUs (AMD EPYC).", "r²SCAN+rVV10 relaxation of a slab in our DFT code, 3 runs (48 to 111 atoms): 38 to 177 s each on 16 vCPUs (Intel Xeon).", "r²SCAN+rVV10 single point of a slab in our DFT code, 3 runs (48 to 111 atoms): 44 to 191 s each on 16 vCPUs (Intel Xeon)."]}